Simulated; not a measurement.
{"series": "Pairs of an interstitial H with a defect on a site of C in 3C-SiC, at the charge 0", "what_changes": "the partner", "about": "These values are gathered from the members' own records, and the series may have further members that aren't given here. A pair of members is compared in the methods that have both. The methods disagree on it if two put it in opposite orders, each by more than any stated margin, and it's otherwise too close to tell if one is within that margin. Signs are counted likewise. A percentage is null where the mean size is within the margin. Agreement between methods doesn't show that they're right.", "quantities": [{"quantity": "the relaxation volume, in Å³", "methods_and_checks": ["Plane-wave PAW DFT, from supercells' stresses, with each method on its own lattice. Against measurements, and as a share of their mean size, HSE06 missed the volumes of 12 dopants in Si, Ge, GaAs and diamond by 20% on average, the pressure shifts of 16 levels in Si, Ge, GaAs and InP by 19%, and the traceless dipoles of 6 defects in Si and diamond by 26%, with every clear sign right. Most of those levels' shifts are largely the band's own. No other host was checked, and so no oxide or nitride."], "members": [{"member": "B on a site of C", "HSE06": 6.3, "DD-r²SCAN": 6.3, "r²SCAN": 6.4}, {"member": "N on a site of C", "HSE06": -0.5, "DD-r²SCAN": -0.5, "r²SCAN": -0.4}, {"member": "a vacancy of C", "HSE06": 1.2, "DD-r²SCAN": 1.4, "r²SCAN": 1.5}], "agreement": {"margin": 0.7, "all methods": {"on_each_member's_sign": {"agree": 2, "disagree": 0, "too_close_to_tell": 1}, "on_each_pair's_order": {"agree": 3, "disagree": 0}}, "DD-r²SCAN against HSE06": {"on_each_member's_sign": {"agree": 2, "disagree": 0, "too_close_to_tell": 1}, "on_each_pair's_order": {"agree": 3, "disagree": 0}, "mean_difference": 0.0667, "mean_absolute_difference_as_percent_of_the_mean_size": 2.5, "mean_absolute_difference_in_changes_between_members_as_percent_of_their_mean_size": 2.9}, "r²SCAN against HSE06": {"on_each_member's_sign": {"agree": 2, "disagree": 0, "too_close_to_tell": 1}, "on_each_pair's_order": {"agree": 3, "disagree": 0}, "mean_difference": 0.167, "mean_absolute_difference_as_percent_of_the_mean_size": 6.3, "mean_absolute_difference_in_changes_between_members_as_percent_of_their_mean_size": 2.9}}}]}